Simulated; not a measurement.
{"material": "P4mm PbTiO₃(100) on P-4m2 CdZnTe₂(001) [zincblende (100)]", "family": "junctions of semiconductors and insulators", "design": {"substrate": "CdZnTe2", "film": "PbTiO3", "fit": 1}, "method": "One abrupt interface between two stoichiometric slabs in vacuum, at 0 K, with the film strained to the substrate. Indices are on the axes of each space group's standard setting. Each crystal was relaxed beforehand in r²SCAN+rVV10 in VASP. The learned potential PET-MAD ranked its faces and endings, and with D3 chose the arrangement, and but for magnetic metals and some other magnets set the film's thinning and inner displacements and each slab's far face, which DFT holds as they are. r²SCAN+rVV10 in our DFT code (PAW, 480 eV, dipole correction) relaxed up to 6 Å on each side of the interface, and the same atoms of each slab alone, for up to three pairs of endings. The values are those of the pair with the highest work of separation less the cost of its two cuts, which is the potential's less what the bare slabs gain in DFT. Band edges are those of the unstrained bulk crystals in HSE06, plus any spin–orbit shift from r²SCAN in VASP, lined up by the atoms' potentials in each slab's middle, and followed to the interface along any field there.", "check_against_measurements": {"summary": "The valence offsets were compared with published measurements on 103 pairs, whatever face was measured, and the conduction offsets on 40, many of them derived from measured gaps. They were 0.91 and 0.93 eV off (root mean square). Half of the valence offsets were within 0.38 eV, but 19 missed by over 1 eV, and the worst by 3.9 eV. Sorted afterwards, those with a face that is said to be made neutral by a partly filled plane, or with a warning of a field, did no better than predicting no change, and those with a gap of over 6 eV were about 1.2 eV off. The work and the dipole are unchecked. About a fifth of the library was added after this comparison: most of its magnets, ordered alloys and semimetals, every crystal of over 24 atoms, and those with Pr, Nd or a noble gas.", "properties": {"valence offset": {"bar": "missed, with a mean error in a change of 0.92 eV, against a bar of 0.35 and 1.76 for predicting no change", "least_change_taken_as_resolved": "0.95 eV"}, "conduction offset": {"bar": "missed, with a mean error in a change of 0.70 eV, against a bar of 0.35 and 1.42 for predicting no change", "least_change_taken_as_resolved": "0.95 eV"}}}, "warnings": ["Under this face, CdZnTe₂'s ordered cell has planes with unlike shares of Cd and Zn, where a random alloy's are alike. So its bare levels and the values belong to this ordering and ending, and needn't be the alloy's.", "CdZnTe₂ is a small ordered cell, which stands for a crystal whose mixed atoms are usually disordered. Its gap and band edges may differ from a random one's by a few tenths of an eV.", "Nothing tests how far the two crystals would react in time, or whether this interface could be grown. Other faces, endings or oxygen contents can give very different values."], "caution": "Some of these results are doubtful; see the notes after them.", "substrate": {"formula": "CdZnTe2", "space_group": "P-4m2", "lattice_lengths_A": [4.431, 4.431, 6.381], "face": "(001)", "cells_in_the_ending": 2, "outer_planes_before_relaxing": "Zn, Te₂ at 1.5 Å", "on_the_relaxed_bare_face": "each element's outermost atom lies at a depth of 0.0 Å for Zn, 0.0 Å for Te and 1.8 Å for Cd", "hse06_gap_eV": 1.53, "r2scan_rvv10_gap_without_spin_orbit_coupling_eV": 1.36, "spin_orbit_coupling_included": true, "bare_ionisation_energy_eV": 5.2, "bare_electron_affinity_eV": 3.67}, "film": {"formula": "PbTiO3", "space_group": "P4mm", "lattice_lengths_A": [3.895, 3.895, 4.133], "face": "(100)", "cells_in_the_ending": 1, "outer_planes_before_relaxing": "TiO₂, PbO at 1.9 Å", "on_the_relaxed_bare_face": "each element's outermost atom lies at a depth of 0.0 Å for O, 0.2 Å for Ti and 1.7 Å for Pb", "note": "The lattice lengths are the unstrained crystal's, and the bare levels the strained film's.", "hse06_gap_eV": 2.86, "r2scan_rvv10_gap_without_spin_orbit_coupling_eV": 2.0, "spin_orbit_coupling_included": true, "bare_ionisation_energy_eV": 6.25, "bare_electron_affinity_eV": 3.4}, "fit": "5 cells of PbTiO₃(100) on 4 of CdZnTe₂(001), with [012] along [010], in 78.5 Å² and 189 atoms; the film is strained by +1.7% and −4.1% in the plane and +1.0% along its normal", "values": {"valence_offset_eV": -1.98, "conduction_offset_eV": -0.65, "work_of_separation_J_per_m2": 0.63, "shortest_distance_across_A": 1.99, "interface_dipole_eV": -0.92, "alignment": "staggered (type II), with the lower conduction edge in PbTiO₃ and the higher valence edge in CdZnTe₂"}, "standard_errors": {}, "definitions": {"valence_offset_eV": "The film's valence edge less the substrate's.", "conduction_offset_eV": "The film's conduction edge less the substrate's.", "work_of_separation_J_per_m2": "The energy to part the interface into two relaxed slabs, with the film still strained.", "shortest_distance_across_A": "The shortest distance between an atom of the substrate and one of the film.", "interface_dipole_eV": "How far joining raises the film's levels against the substrate's, from where a common vacuum level puts them."}, "search": ["the learned potential PET-MAD, with D3's dispersion, relaxed 32 placings of 2 pairs of endings, and has a work of separation of 0.61 J/m² for this one", "CdZnTe₂(001) is made neutral by a partly filled outer plane, and ends, before relaxing and in 2 cells of its face, in Zn, Te₂ at 1.5 Å", "PbTiO₃ ends, before relaxing and in one cell of its face, in TiO₂, PbO at 1.9 Å", "CdZnTe₂'s indices are on its ordered cell's axes, and its (001) is the (100) face of its parent zincblende"], "other_endings": ["in the same DFT with PbTiO₃ ending in PbO, TiO₂ at 1.9 Å, which ranks 0.14 J/m² behind: valence offset −1.46 eV, conduction offset −0.13 eV, dipole −1.47 eV and work of separation 0.51 J/m², with a bare ionisation energy of 5.19 eV for PbTiO₃ and O–Zn nearest across (its joined cell's furthest atom, of Zn, moved 0.91 Å; less sure, for a rearranged bare slab)"], "bonding": "shortest distance across 1.99 Å (O–Zn, the film's atom first); contacts within 1.17 times their covalent radii and 0.7 Å of both atoms' shortest: O–Zn 3.8 per nm² at 1.99–2.08 Å, Ti–Te 3.8 per nm² at 2.88–3.25 Å", "structure": {"cell_A": [[0.0, 8.861, 0.0], [-8.861, 0.0, 0.0], [0.0, 0.0, 57.6]], "symbols": "Zn Te Te Cd Cd Te Te Zn Zn Te Te Cd Cd Te Te Zn Zn Te Te Cd Cd Te Te Zn Zn Te Te Cd Cd Te Te Zn Zn Te Te Cd Cd Te Te Zn Zn Te Te Cd Cd Te Te Zn Zn Te Te Cd Cd Te Te Zn Zn Te Te Cd Cd Te Te Zn Pb O Ti O O Pb O Ti O O Pb O Ti O O Pb O Ti O O Pb O Ti O O Pb O Ti O O Pb O Ti O O Pb O Ti O O Pb O Ti O O Pb O Ti O O Pb O Ti O O Pb O Ti O O Pb O Ti O O Pb O Ti O O Pb O Ti O O Pb O Ti O O Pb O Ti O O Pb O Ti O O Pb O Ti O O Pb O Ti O O Pb O Ti O O Pb O Ti O O Pb O Ti O O Pb O Ti O O Pb O Ti O O", "substrate_atoms": 64, "positions_from_the_learned_potential_A": [[-6.64, 2.22, 7.27], [-6.64, 4.67, 7.28], [-2.21, 4.21, 7.27], [-8.85, 8.86, 9.05], [-8.85, 4.43, 9.06], [-0.01, 6.64, 10.8], [-8.85, 2.21, 10.8], [-6.65, 2.22, 12.25], [-6.65, 6.65, 12.25], [-6.65, 4.43, 13.71], [-2.22, 4.43, 13.71], [0.0, 0.0, 15.44], [0.0, 4.43, 15.44], [0.0, 6.65, 17.17], [0.0, 2.22, 17.17], [-6.65, 2.22, 18.63], [-6.65, 6.65, 18.63], [-6.65, 4.43, 20.09], [-2.22, 4.43, 20.09], [0.0, 0.0, 21.82], [0.0, 4.43, 21.82], [0.0, 6.65, 23.55], [0.0, 2.22, 23.55], [-6.65, 2.22, 25.01], [-6.65, 6.65, 25.01], [-6.63, 4.43, 26.46], [-2.16, 4.42, 26.43], [-0.02, 8.75, 28.12], [-8.82, 4.27, 28.24], [-0.77, 6.54, 29.73], [-8.21, 1.99, 29.86], [-7.33, 6.37, 30.73], [-2.21, 6.65, 7.27], [-2.21, 0.24, 7.28], [-6.64, 8.64, 7.27], [-4.42, 4.43, 9.05], [-4.42, 8.86, 9.06], [-4.44, 2.21, 10.8], [-4.42, 6.64, 10.8], [-2.22, 6.65, 12.25], [-2.22, 2.22, 12.25], [-2.22, 0.0, 13.71], [-6.65, 0.0, 13.71], [-4.43, 4.43, 15.44], [-4.43, 0.0, 15.44], [-4.43, 2.22, 17.17], [-4.43, 6.65, 17.17], [-2.22, 6.65, 18.63], [-2.22, 2.22, 18.63], [-2.22, 0.0, 20.09], [-6.65, 0.0, 20.09], [-4.43, 4.43, 21.82], [-4.43, 0.0, 21.82], [-4.43, 2.22, 23.55], [-4.43, 6.65, 23.55], [-2.22, 6.65, 25.01], [-2.22, 2.22, 25.01], [-2.3, 0.0, 26.48], [-6.61, 0.0, 26.47], [-4.38, 4.51, 28.14], [-4.47, 0.14, 28.35], [-3.9, 2.43, 29.88], [-4.94, 6.67, 29.87], [-1.54, 2.24, 31.1], [-0.94, 2.53, 50.29], [-1.78, 8.16, 50.33], [-1.81, 8.44, 48.47], [-2.75, 1.12, 48.44], [-8.86, 0.2, 48.45], [-0.92, 2.39, 46.42], [-1.8, 8.17, 46.45], [-1.81, 8.45, 44.5], [-2.71, 1.12, 44.51], [-0.0, 0.21, 44.51], [-0.97, 2.39, 42.54], [-1.78, 8.18, 42.54], [-1.81, 8.45, 40.57], [-2.71, 1.12, 40.57], [-0.0, 0.21, 40.57], [-0.97, 2.39, 38.6], [-1.78, 8.18, 38.61], [-1.77, 8.47, 36.69], [-2.69, 1.16, 36.68], [-0.01, 0.27, 36.71], [-1.01, 2.28, 34.66], [-1.78, 8.35, 34.73], [-1.69, 8.37, 32.91], [-2.47, 1.13, 32.54], [-8.79, 0.18, 32.76], [-8.03, 7.85, 50.29], [-0.01, 4.62, 50.33], [-0.04, 4.9, 48.47], [-0.98, 6.44, 48.44], [-7.09, 5.52, 48.45], [-8.01, 7.71, 46.42], [-0.03, 4.63, 46.45], [-0.03, 4.91, 44.5], [-0.93, 6.44, 44.51], [-7.09, 5.53, 44.51], [-8.06, 7.71, 42.54], [-0.01, 4.63, 42.54], [-0.03, 4.91, 40.57], [-0.93, 6.44, 40.57], [-7.09, 5.53, 40.57], [-8.06, 7.71, 38.6], [-0.01, 4.63, 38.61], [-0.03, 4.9, 36.69], [-0.95, 6.46, 36.63], [-7.12, 5.55, 36.66], [-7.85, 7.55, 34.48], [-0.09, 4.65, 34.69], [-0.19, 4.86, 32.86], [-1.02, 6.46, 32.94], [-7.31, 5.56, 32.52], [-6.26, 4.3, 50.29], [-7.09, 1.07, 50.33], [-7.13, 1.35, 48.47], [-8.06, 2.9, 48.44], [-5.32, 1.97, 48.45], [-6.24, 4.16, 46.42], [-7.12, 1.08, 46.45], [-7.12, 1.36, 44.5], [-8.02, 2.89, 44.51], [-5.32, 1.98, 44.51], [-6.29, 4.17, 42.54], [-7.1, 1.09, 42.54], [-7.12, 1.36, 40.57], [-8.02, 2.89, 40.57], [-5.32, 1.98, 40.57], [-6.29, 4.17, 38.6], [-7.1, 1.09, 38.61], [-7.14, 1.35, 36.66], [-8.01, 2.92, 36.62], [-5.32, 2.0, 36.61], [-6.29, 4.11, 34.54], [-7.1, 1.05, 34.7], [-7.17, 1.35, 32.84], [-8.01, 2.9, 32.92], [-5.36, 2.06, 32.87], [-4.49, 0.76, 50.29], [-5.32, 6.39, 50.33], [-5.35, 6.67, 48.47], [-6.29, 8.21, 48.44], [-3.54, 7.29, 48.45], [-4.46, 0.62, 46.42], [-5.34, 6.4, 46.45], [-5.35, 6.68, 44.5], [-6.25, 8.21, 44.51], [-3.55, 7.3, 44.51], [-4.51, 0.62, 42.54], [-5.32, 6.4, 42.54], [-5.35, 6.68, 40.57], [-6.25, 8.21, 40.57], [-3.55, 7.3, 40.57], [-4.51, 0.62, 38.6], [-5.32, 6.4, 38.61], [-5.36, 6.66, 36.66], [-6.23, 8.23, 36.66], [-3.56, 7.31, 36.63], [-4.51, 0.58, 34.66], [-5.4, 6.43, 34.66], [-5.12, 6.74, 32.76], [-6.19, 8.21, 32.72], [-3.5, 7.44, 32.87], [-2.72, 6.07, 50.29], [-3.55, 2.84, 50.33], [-3.58, 3.13, 48.47], [-4.52, 4.67, 48.44], [-1.77, 3.74, 48.45], [-2.69, 5.93, 46.42], [-3.57, 2.86, 46.45], [-3.58, 3.14, 44.5], [-4.48, 4.67, 44.51], [-1.78, 3.76, 44.51], [-2.74, 5.94, 42.54], [-3.55, 2.86, 42.54], [-3.58, 3.14, 40.57], [-4.48, 4.67, 40.57], [-1.78, 3.76, 40.57], [-2.74, 5.94, 38.6], [-3.55, 2.86, 38.61], [-3.59, 3.11, 36.67], [-4.47, 4.68, 36.62], [-1.79, 3.78, 36.66], [-2.69, 5.85, 34.8], [-3.48, 2.88, 34.63], [-3.75, 3.12, 32.74], [-4.48, 4.72, 32.75], [-1.76, 3.73, 32.49]], "relaxed_positions_A": [[-6.64, 2.22, 7.27], [-6.64, 4.67, 7.28], [-2.21, 4.21, 7.27], [-8.85, 8.86, 9.05], [-8.85, 4.43, 9.06], [-0.01, 6.64, 10.8], [-8.85, 2.21, 10.8], [-6.65, 2.22, 12.25], [-6.65, 6.65, 12.25], [-6.65, 4.43, 13.71], [-2.22, 4.43, 13.71], [0.0, 0.0, 15.44], [0.0, 4.43, 15.44], [0.0, 6.65, 17.17], [0.0, 2.22, 17.17], [-6.65, 2.22, 18.63], [-6.65, 6.65, 18.63], [-6.65, 4.43, 20.09], [-2.22, 4.43, 20.09], [0.0, 0.0, 21.82], [0.0, 4.43, 21.82], [0.0, 6.65, 23.55], [0.0, 2.22, 23.55], [-6.65, 2.22, 25.01], [-6.65, 6.65, 25.01], [-6.64, 4.43, 26.47], [-2.17, 4.42, 26.45], [-0.02, 8.79, 28.12], [-8.84, 4.34, 28.22], [-0.75, 6.61, 29.78], [-8.23, 2.05, 29.87], [-7.3, 6.42, 30.78], [-2.21, 6.65, 7.27], [-2.21, 0.24, 7.28], [-6.64, 8.64, 7.27], [-4.42, 4.43, 9.05], [-4.42, 8.86, 9.06], [-4.44, 2.21, 10.8], [-4.42, 6.64, 10.8], [-2.22, 6.65, 12.25], [-2.22, 2.22, 12.25], [-2.22, 0.0, 13.71], [-6.65, 0.0, 13.71], [-4.43, 4.43, 15.44], [-4.43, 0.0, 15.44], [-4.43, 2.22, 17.17], [-4.43, 6.65, 17.17], [-2.22, 6.65, 18.63], [-2.22, 2.22, 18.63], [-2.22, 0.0, 20.09], [-6.65, 0.0, 20.09], [-4.43, 4.43, 21.82], [-4.43, 0.0, 21.82], [-4.43, 2.22, 23.55], [-4.43, 6.65, 23.55], [-2.22, 6.65, 25.01], [-2.22, 2.22, 25.01], [-2.29, 0.01, 26.49], [-6.61, -0.0, 26.47], [-4.4, 4.47, 28.14], [-4.47, 0.1, 28.33], [-4.0, 2.39, 29.93], [-4.9, 6.64, 29.9], [-1.61, 2.26, 31.04], [-0.94, 2.52, 50.31], [-1.77, 8.15, 50.35], [-1.81, 8.44, 48.49], [-2.74, 1.12, 48.46], [-8.86, 0.19, 48.47], [-0.92, 2.38, 46.44], [-1.8, 8.17, 46.47], [-1.8, 8.45, 44.52], [-2.7, 1.12, 44.53], [-0.0, 0.2, 44.52], [-0.97, 2.39, 42.56], [-1.78, 8.17, 42.56], [-1.8, 8.45, 40.59], [-2.7, 1.12, 40.59], [-0.0, 0.2, 40.59], [-0.97, 2.39, 38.62], [-1.78, 8.17, 38.62], [-1.76, 8.47, 36.7], [-2.69, 1.15, 36.7], [-0.01, 0.26, 36.73], [-0.97, 2.26, 34.68], [-1.77, 8.35, 34.74], [-1.68, 8.39, 32.91], [-2.47, 1.14, 32.56], [-8.78, 0.17, 32.78], [-8.03, 7.84, 50.31], [-0.0, 4.61, 50.35], [-0.03, 4.89, 48.49], [-0.97, 6.44, 48.46], [-7.08, 5.51, 48.47], [-8.01, 7.7, 46.44], [-0.02, 4.62, 46.47], [-0.03, 4.9, 44.52], [-0.93, 6.43, 44.53], [-7.09, 5.52, 44.52], [-8.05, 7.7, 42.56], [-0.0, 4.63, 42.56], [-0.03, 4.9, 40.59], [-0.93, 6.43, 40.59], [-7.09, 5.52, 40.59], [-8.05, 7.7, 38.62], [-0.0, 4.63, 38.62], [-0.01, 4.9, 36.69], [-0.94, 6.46, 36.64], [-7.12, 5.55, 36.68], [-7.86, 7.54, 34.51], [-0.1, 4.64, 34.71], [-0.19, 4.86, 32.87], [-1.01, 6.45, 32.99], [-7.3, 5.54, 32.56], [-6.26, 4.3, 50.31], [-7.09, 1.07, 50.35], [-7.12, 1.35, 48.49], [-8.06, 2.89, 48.46], [-5.31, 1.96, 48.47], [-6.23, 4.16, 46.44], [-7.11, 1.08, 46.47], [-7.12, 1.36, 44.52], [-8.02, 2.89, 44.53], [-5.32, 1.98, 44.52], [-6.28, 4.16, 42.56], [-7.09, 1.08, 42.56], [-7.12, 1.36, 40.59], [-8.02, 2.89, 40.59], [-5.32, 1.98, 40.59], [-6.28, 4.16, 38.62], [-7.09, 1.08, 38.62], [-7.12, 1.35, 36.67], [-8.01, 2.91, 36.63], [-5.32, 2.0, 36.64], [-6.29, 4.08, 34.5], [-7.1, 1.02, 34.72], [-7.15, 1.34, 32.85], [-8.01, 2.89, 32.96], [-5.36, 2.06, 32.92], [-4.48, 0.75, 50.31], [-5.32, 6.38, 50.35], [-5.35, 6.66, 48.49], [-6.29, 8.21, 48.46], [-3.54, 7.28, 48.47], [-4.46, 0.61, 46.44], [-5.34, 6.39, 46.47], [-5.35, 6.67, 44.52], [-6.25, 8.2, 44.53], [-3.55, 7.29, 44.52], [-4.51, 0.62, 42.56], [-5.32, 6.4, 42.56], [-5.35, 6.67, 40.59], [-6.25, 8.2, 40.59], [-3.55, 7.29, 40.59], [-4.51, 0.62, 38.62], [-5.32, 6.4, 38.62], [-5.35, 6.66, 36.66], [-6.23, 8.23, 36.68], [-3.56, 7.31, 36.65], [-4.48, 0.56, 34.65], [-5.4, 6.44, 34.68], [-5.11, 6.75, 32.78], [-6.19, 8.21, 32.71], [-3.5, 7.45, 32.91], [-2.71, 6.07, 50.31], [-3.55, 2.84, 50.35], [-3.58, 3.12, 48.49], [-4.52, 4.66, 48.46], [-1.77, 3.74, 48.47], [-2.69, 5.93, 46.44], [-3.57, 2.85, 46.47], [-3.57, 3.13, 44.52], [-4.47, 4.66, 44.53], [-1.77, 3.75, 44.52], [-2.74, 5.93, 42.56], [-3.55, 2.85, 42.56], [-3.57, 3.13, 40.59], [-4.47, 4.66, 40.59], [-1.77, 3.75, 40.59], [-2.74, 5.93, 38.62], [-3.55, 2.85, 38.62], [-3.58, 3.12, 36.67], [-4.47, 4.68, 36.64], [-1.8, 3.78, 36.7], [-2.69, 5.84, 34.79], [-3.47, 2.89, 34.65], [-3.71, 3.14, 32.76], [-4.48, 4.73, 32.77], [-1.78, 3.73, 32.49]], "largest_force_eV_per_A": 0.064}, "notes_on_the_results": {"warnings": ["CdZnTe₂'s bare levels, and so the dipole, are those of its partly filled plane, and may be far from a real surface's. So may the line-up, where the crystals hardly bond.", "The crystals have begun to react or mix, and the values include that. These atoms have lost at least half of their shortest bonds to their own crystal, and are bonded to the other: 1 O of PbTiO₃ (from Ti to Zn).", "Alone, the slab of CdZnTe₂ has rearranged, moving an atom of Zn by 1.4 Å. Its bare levels are that slab's, and the work is measured against it."]}, "run_times": ["structure search with the learned potential PET-MAD and D3 (189 atoms): 457 s on 16 vCPUs (AMD EPYC).", "r²SCAN+rVV10 potentials and edges of a bulk crystal in our DFT code, 2 runs (4 to 5 atoms): 4 to 5 s each on 16 vCPUs (AMD EPYC).", "HSE06 band edges of a bulk crystal in our DFT code, 2 runs (4 to 5 atoms): 8 to 10 s each on 16 vCPUs (AMD EPYC).", "r²SCAN+rVV10 relaxation of a slab in our DFT code, 5 runs (64 to 189 atoms): 37 to 1,082 s each on 16 vCPUs (AMD EPYC, Intel Xeon).", "r²SCAN+rVV10 single point of a slab in our DFT code, 2 runs (189 atoms): 333 to 838 s each on 60 vCPUs (AMD EPYC, Intel Xeon).", "r²SCAN+rVV10 single point of a slab in our DFT code, 3 runs (64 to 125 atoms): 89 to 262 s each on 16 vCPUs (AMD EPYC, Intel Xeon)."]}